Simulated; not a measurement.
{"series": "Adsorption of Hf(NMe2)4 on layered materials", "what_changes": "the material", "about": "These values are gathered from the members' own records, and the series may have further members that aren't given here. A pair of members is compared in the methods that have both. The methods disagree on it if two put it in opposite orders, each by more than any stated margin, and it's otherwise too close to tell if one is within that margin. Signs are counted likewise. A percentage is null where the mean size is within the margin. Agreement between methods doesn't show that they're right.", "quantities": [{"quantity": "adsorption energy, in eV", "methods_and_checks": ["Plane-wave PAW DFT, with one adsorbate in a periodic slab's cell. A learned potential proposed the poses, r²SCAN+rVV10 relaxed the best, and the other functionals took its lowest structure, which they relaxed again on metals and left as it was elsewhere, so another form may be lower in them. Each value is for the lowest structure found in which the adsorbate stays whole, counted from the clean slab and the free adsorbate, and is negative for binding. A member that reacted in every start, or in effect in its lowest structure, is missing. Reactions weren't searched for and no barrier was calculated, so a member with no remark on a lower product may be only metastable too. Members can also differ in their cell, as each one's coverage shows, and unlike surfaces in their slab's thickness and in how fully they're ended."], "members": [{"member": "a free sheet of graphene", "note": "0.8 per nm²; no bond to the surface; its class is unchecked against measurements", "r²SCAN+rVV10": -0.68, "rev-vdW-DF2": -0.63, "RPBE-D3": -0.67}, {"member": "graphite(0001)", "note": "0.8 per nm²; no bond to the surface; its class is unchecked against measurements", "r²SCAN+rVV10": -0.78, "rev-vdW-DF2": -0.7, "RPBE-D3": -0.75}, {"member": "a free monolayer of h-BN", "note": "0.7 per nm²; no bond to the surface; its class is unchecked against measurements", "r²SCAN+rVV10": -0.65, "rev-vdW-DF2": -0.58, "RPBE-D3": -0.63, "HSE06-D3": -0.71, "ωB97M-V": -0.78}, {"member": "a free monolayer of MoS₂", "note": "0.7 per nm²; Hf partly bonded to the surface's S at 3.43 Å; its class is unchecked against measurements", "r²SCAN+rVV10": -0.74, "rev-vdW-DF2": -0.67, "RPBE-D3": -0.76, "HSE06-D3": -1.08, "ωB97M-V": -0.86}, {"member": "a free monolayer of MoSe₂", "note": "0.7 per nm²; no bond to the surface; its class is unchecked against measurements", "r²SCAN+rVV10": -0.72, "rev-vdW-DF2": -0.65, "RPBE-D3": -0.86, "HSE06-D3": -1.1, "ωB97M-V": -0.86}, {"member": "a free monolayer of WS₂", "note": "0.7 per nm²; no bond to the surface; its class is unchecked against measurements", "r²SCAN+rVV10": -0.72, "rev-vdW-DF2": -0.67, "RPBE-D3": -0.86, "HSE06-D3": -1.11, "ωB97M-V": -0.87}, {"member": "a free monolayer of WSe₂", "note": "0.7 per nm²; no bond to the surface; its class is unchecked against measurements", "r²SCAN+rVV10": -0.72, "rev-vdW-DF2": -0.64, "RPBE-D3": -0.89, "HSE06-D3": -1.15, "ωB97M-V": -0.87}], "agreement": {"margin": 0.05, "all methods": {"on_each_member's_sign": {"agree": 7, "disagree": 0}, "on_each_pair's_order": {"agree": 6, "disagree": 3, "too_close_to_tell": 12}}, "rev-vdW-DF2 against r²SCAN+rVV10": {"on_each_member's_sign": {"agree": 7, "disagree": 0}, "on_each_pair's_order": {"agree": 7, "disagree": 0, "too_close_to_tell": 14}, "mean_difference": 0.0671, "mean_absolute_difference_as_percent_of_the_mean_size": 9.4, "mean_absolute_difference_in_changes_between_members_as_percent_of_their_mean_size": null}, "RPBE-D3 against r²SCAN+rVV10": {"on_each_member's_sign": {"agree": 7, "disagree": 0}, "on_each_pair's_order": {"agree": 7, "disagree": 3, "too_close_to_tell": 11}, "mean_difference": -0.0586, "mean_absolute_difference_as_percent_of_the_mean_size": 10.6, "mean_absolute_difference_in_changes_between_members_as_percent_of_their_mean_size": null}, "HSE06-D3 against r²SCAN+rVV10": {"on_each_member's_sign": {"agree": 5, "disagree": 0}, "on_each_pair's_order": {"agree": 4, "disagree": 0, "too_close_to_tell": 6}, "mean_difference": -0.32, "mean_absolute_difference_as_percent_of_the_mean_size": 45.1, "mean_absolute_difference_in_changes_between_members_as_percent_of_their_mean_size": null}, "ωB97M-V against r²SCAN+rVV10": {"on_each_member's_sign": {"agree": 5, "disagree": 0}, "on_each_pair's_order": {"agree": 4, "disagree": 0, "too_close_to_tell": 6}, "mean_difference": -0.138, "mean_absolute_difference_as_percent_of_the_mean_size": 19.4, "mean_absolute_difference_in_changes_between_members_as_percent_of_their_mean_size": null}}}]}